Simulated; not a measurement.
{"formula": "BaGa2O4", "space_group": "Cmc2_1", "property": "orbital make-up of the electronic states", "method": {"name": "r²SCAN, with Löwdin's projections of the states", "program": "our DFT code", "known_error": "In our tests on 61 crystals, our DFT code and VASP agreed within 0.05 eV on a centre and 1 point on a share nine times in ten, but another choice of orbitals often changes a share by 10 to 60% of itself, and typically moves a centre by 0.1 eV, or by 0.3 for an early metal's d and 0.7 for a metal's p."}, "notes": ["Our DFT code projects the states on free atoms' orbitals, made orthogonal by Löwdin's method, and our own script averages over energy, so counts and shares are approximate.", "A shell's centre is the mean energy of the middle 80% of its filled states, over all its element's atoms, and its marks are the means around their 10% and 90% points. Its count includes its share of the bonds, so a formally empty shell has one too.", "What a shell has below the lowest energy that is counted, as in the 2s bands of N, O and F, is left out, so its count can be short.", "Energies are from the valence-band top, and states are counted down to −12 eV, or −17 for Ba 5p and Ga 4s. A shell may have gaps between its marks, so its centre is a mean and needn't be a level. Weight in a distant band can pull a mark far out, and the centre too.", "The shares of the highest filled and the lowest empty state are means over any states that are degenerate with them. Those within 0.3 eV can differ, since a flatter band nearby can outweigh that state.", "The empty d shell of Ba is projected on for the shares, and not for the counts.", "The d shell of Ba is wide enough to take in part of the neighbours' states, so its weight in the filled states can be too high.", "These states are calculated without spin–orbit coupling, which would split Ba 5p.", "The remaining notes are on the crystal's structure and ground state.", "The gap in r²SCAN is typically 20 to 30% too narrow, by our tests."], "caution": "Some of these results are doubtful; see the notes after them.", "values": {"filled_shells": {"Ba 5p": {"electrons_per_atom": 5.9, "centre_eV": -10.02, "lower_mark_eV": -10.2, "upper_mark_eV": -9.2}, "Ga 4s": {"electrons_per_atom": 0.5, "centre_eV": -5.0, "lower_mark_eV": -6.6, "upper_mark_eV": -3.2}, "Ga 4p": {"electrons_per_atom": 0.8, "centre_eV": -2.88, "lower_mark_eV": -7.9, "upper_mark_eV": -1.3}, "O 2p": {"electrons_per_atom": 5.1, "centre_eV": -1.52, "lower_mark_eV": -4.3, "upper_mark_eV": -0.2}}, "shares_within_0.3_eV_of_the_valence_band_top_percent": {"O 2p": 94, "Ba 5d": 2, "the rest": 4}, "shares_within_0.3_eV_of_the_conduction_band_bottom_percent": {"Ga 4s": 22, "O 2p": 10, "Ga 4p": 2, "Ba 5d": 1, "the rest": 65}, "shares_of_the_highest_filled_state_percent": {"O 2p": 95, "Ba 5d": 1, "Ga 4p": 1, "the rest": 4}, "shares_of_the_lowest_empty_state_percent": {"Ga 4s": 21, "O 2p": 8, "Ga 4p": 1, "Ba 5d": 1, "the rest": 69}}, "structure": {"cell": {"a": 8.51, "b": 18.835, "c": 5.337}, "sites": [["Ba", "4a", 0, 0.1195, 0], ["Ba", "4a", 0, 0.37, 0.4643], ["Ga", "8b", 0.2042, 0.2102, 0.4728], ["Ga", "8b", 0.216, 0.0442, 0.4935], ["O", "4a", 0, 0.0525, 0.4845], ["O", "4a", 0, 0.2205, 0.3655], ["O", "8b", 0.2101, 0.3732, 0.8515], ["O", "8b", 0.2116, 0.2107, 0.818], ["O", "8b", 0.2243, 0.4635, 0.324]], "relaxed_in": "r²SCAN", "starting_structure": "a guess, made by putting other elements into another crystal's structure, and relaxing or resizing it with learned potentials"}, "ground_state": {"method": "r²SCAN", "program": "our DFT code", "energy_above_hull_meV_per_atom": 0, "magnetic_order": "none"}, "notes_on_the_results": {"notes": ["The highest energy at which Ba 5p holds most of the states is −9.80 eV, and the next band begins 3.75 eV above that.", "The rest of the states lies in shells that aren't named, such as most elements' outer s, or in no orbital, as between the atoms. At the conduction-band bottom it is so large that the named shells are a poor description. Most metals' empty p shells aren't projected on, so their neighbours' counts and shares take in part of that weight."]}, "run_times": {"this_property": ["Our DFT code, r²SCAN single point with density of states, 2 runs (28 atoms, 80 k-points, 539-point k-mesh for the density of states): 85 to 95 s each on 16 vCPUs (AMD EPYC).", "Of these, the runs added for the analysis of the shells (methods run: r²SCAN) used 23 vCPU-minutes.", "Of these, the runs added for the analysis of the band edges (methods run: r²SCAN) used 25 vCPU-minutes.", "A calculation may also rest on runs that weren't added for it."]}}